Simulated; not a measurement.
{"film": "amorphous In–Ga oxide (In:Ga = 3:1)", "defect": "an oxygen vacancy", "series": "Oxygen vacancies in amorphous In–Ga oxide (In:Ga = 3:1), from site to site", "method": "Plane-wave PAW DFT in our DFT code, at the one k-point (¼, ¼, ¼) and at the film's own fixed lattice. r²SCAN found the structures, with the middle of a smooth cutoff at 330 eV in the searches and then at 540 eV. HSE06, DD-PBE0 and HISS are single points at those structures, at 510 eV. DD-PBE0 has 1/ε∞ = 0.255 of exact exchange, by the film's calculated ε∞, and HISS is a double range-separated hybrid. An even number of electrons was relaxed without spin, and then tested for a lower magnetic state in r²SCAN, but in the hybrids only at saddles with a narrow gap. \"HSE06, relaxed\" is no single point, but has each structure converged again in HSE06. At each charge DFT relaxed starting structures about the site, and for a full shell that stayed there a learned potential proposed more. The lowest form at the site was taken, which needn't be the lowest in the cell. Where hops were searched, it then settled, step by step, into any lower minimum that it reaches with its electrons kept, either over less than 0.2 eV or, if that minimum is no hop away, by a way no higher than its lowest hop. Values are for the settled form unless they say otherwise. A vacancy lies at that O site of the perfect film which is left over when all O are matched to those by the least movement, so it can move while trapped electrons stay on some of the same metals. An ionised one often settles at another site, and its main level then includes that move. Annealing, which wasn't done, would let an ionised one find lower sites and the glass close up further about it, and so raise its levels. A hop moves an O or H by over 1.5 Å to another site, or changes what an H is bonded to. It keeps any trapped electrons at every minimum and saddle on its way, and in r²SCAN has a barrier back of at least 0.15 eV. Its barrier is r²SCAN's highest saddle over the start, with no zero-point energy or correction for images. Where it has several, those within 0.1 eV of that one were tested too, and some lower ones, as where its prefactor is large. Its rate adds the waiting time over any of them that lengthens the wait by a quarter or more in some method. An untested one may still be the slowest. A rate is along that one way, and counts no time in any minimum but the start. A hop's end may fall further. A single hop may be undone, so these aren't the activation energies of diffusion. Climbing-image nudged elastic bands (NEBs) ran towards the likeliest neighbouring minima. A saddle was sought at each hump, and any that converged was relaxed down both sides, until saddles, or NEBs with no hump, joined the two ends, or a few rounds had run. The lowest hops found are given, with each sort of end in turn. Rates are from harmonic transition-state theory with quantum modes and no thermal expansion, times Skodje and Truhlar's tunnelling factor for a parabolic barrier. A prefactor is one saddle's rate divided by exp(−barrier/kT), so it includes the zero-point energy, which the barrier leaves out. Every method's rate has r²SCAN's prefactor, in which any other mode within 15 cm⁻¹ of zero counts as 15. The modes are the whole cell's, at the lower cutoff. Structures and charges are r²SCAN's. In, Ga and Zn count as bonded to O within 2.65, 2.35 and 2.5 Å, and to H within 2.45, 2.2 and 2.25. A bond to O is broken or made if it passes that by 0.15 Å on both sides. Coordinates are in Å from the O, the vacant site, the H or the middle of two H.", "film's_making": "The film is modelled by 8 cubic, periodic and stoichiometric cells of 180 atoms, with no surface and no hydrogen of their own. A learned potential cooled each from a melt, at 10 K/ps from 1,900 to 700 K, at no pressure. r²SCAN relaxed the cells to zero pressure, though a cube keeps a shear stress of about 1 GPa, and aged them: it put a vacancy (neutral, and +2) or a proton at each O, or a hydride beside each metal atom, relaxed, undid that and relaxed again, and kept any form that was over 0.04 eV lower with no O–O or metal–metal bond. A wider search can still find lower ones. A sputtered or ALD film isn't made so, and its structure may differ.", "known_errors": "At 34 sites r²SCAN's search was repeated with twice the effort and another seed. Of their 50 lowest barriers, 37 stayed within 0.05 eV. The rest moved by a median of 24%, and three several-fold, mostly as the defect began in another form. At the full cutoff and with opposite finite differences, 12 hops' r²SCAN prefactors moved by 0.08 of a decade (root mean square; 20%), but the harmonic approximation itself wasn't tested. Converged again in cells eight times as large, in r²SCAN at the lower cutoff, 61 barriers moved by 0.10 eV (root mean square; 12% of their mean), and most where the defect rearranges the film widely. Nine more had saddles whose filled level lay over r²SCAN's conduction edge or within 0.3 eV of it, and at least four of those ionised. Even with their electrons kept at the defect, the nine fell by 25% on average (17% in HSE06 at those structures), and two by over 75%. At the same structures, 31 r²SCAN barriers differed in VASP by 0.05 eV (root mean square; 6%). Against the RPA at the same structures, 36 barriers of defects with H were on average 12% lower in r²SCAN, and 7 to 8% in HSE06 and DD-PBE0, while HISS's scattered by 12%. For 24 of bare vacancies, the root mean square difference was 5% in HSE06 and DD-PBE0, 10% in r²SCAN and 14% in HISS. ", "lab_check": "We found no measured barrier or rate that is known to be this defect's, so these values are unchecked. Models of films' anneals and transistors' drift that were built on like calculations have missed their tests against measurements.", "cell": {"atoms": "In54 Ga18 O108", "side_Å": 13.36, "film's_density_g/cm³": 6.51}, "site": "cell 2, site 76 (InGa2), an O that was chosen at random, apart from its cell's others", "charges": [{"charge": "+2", "start": {"vacant_O_site_in_the_perfect_film,_which_isn't_the_chosen_one": {"its_metals_(and_how_many_O_each_has)": "Ga at 1.81 Å (4 O), In at 2.17 Å (6 O), In at 2.19 Å (6 O)", "Bader_charge_e": -1.31, "electron's_potential_energy_over_the_mean_at_O_eV": 0.57}}, "search": "19 relaxations at neighbouring places, 37 NEBs and 40 saddles", "hops": [{"hop": "the vacancy moves", "saddles_on_the_way": 2, "film's_change": {"furthest_move": "O by 2.61 Å", "move_over_0.5_Å": "5 O and 2 In", "bonds_broken": "6 In–O and 1 Ga–O", "bonds_made": "2 In–O and 1 Ga–O"}, "saddle": {"its_unstable_mode_moves_most": "O", "moving_O's_metals": "In at 2.00 Å (6 O), In at 2.05 Å (6 O)", "atoms_within_3.5_Å_of_the_moving_O_xyz": "O 0.00 0.00 0.00; In 1.73 0.19 1.00; In -0.89 0.17 -1.84; O -1.48 1.88 0.91; O -1.87 -1.65 -1.28; O 2.35 -1.65 -0.26; In -1.57 0.46 2.38; O 0.47 0.65 2.79; In -0.05 3.09 -0.09; O 1.81 2.53 0.65; O 0.80 -0.24 -3.06; O -0.75 2.44 -1.95; Ga -2.95 -1.66 0.12", "imaginary_wavenumber_cm⁻¹": 77}, "end": {"metals_about_the_emptied_site": "In4"}, "end_over_the_start_eV": {"r²SCAN": 0.9, "HSE06": 0.75, "DD-PBE0": 0.75, "HISS": 0.64, "HSE06, relaxed": 0.76}, "barrier_eV": {"r²SCAN": 1.15, "HSE06": 1.02, "DD-PBE0": 1.02, "HISS": 0.9, "HSE06, relaxed": 1.03}, "barrier's_range_across_methods": {"eV": 0.24, "percent_of_their_mean": 24}, "repeats": [{"method": "Exact exchange with RPA correlation in our DFT code, on r²SCAN's orbitals, with a screening cutoff of 200 eV and at the same k-point and structures. The program warns of so coarse a mesh, but in one InGaZnO₄ cell a 2×2×2 one moved a level and two barriers by under 0.01 eV (about 1% of a barrier).", "barrier_eV": 1.08}], "zero-point_change_eV": 0.04, "other_saddles_that_slow_it": [{"over_r²SCAN's_highest_eV": {"r²SCAN": 0.0, "HSE06": 0.01, "DD-PBE0": 0.01, "HISS": 0.05}, "imaginary_wavenumber_cm⁻¹": 80, "zero-point_change_eV": 0.03, "prefactor_THz": {"100 °C": 1.2, "250 °C": 1.5, "400 °C": 1.7}}], "rates": {"100 °C": {"prefactor_THz": 0.47, "log10_of_the_rate_per_second": {"r²SCAN": -4.0, "HSE06": -2.3, "DD-PBE0": -2.3, "HISS": -1.0, "HSE06, relaxed": -2.5}, "range_in_decades": 3.0}, "250 °C": {"prefactor_THz": 0.61, "log10_of_the_rate_per_second": {"r²SCAN": 0.6, "HSE06": 1.8, "DD-PBE0": 1.8, "HISS": 2.7, "HSE06, relaxed": 1.7}, "range_in_decades": 2.1}, "400 °C": {"prefactor_THz": 0.68, "log10_of_the_rate_per_second": {"r²SCAN": 3.1, "HSE06": 4.0, "DD-PBE0": 4.0, "HISS": 4.8, "HSE06, relaxed": 3.9}, "range_in_decades": 1.7}}, "notes": ["Its rates count the other saddle given too, while the barrier and the prefactor beside them are those of r²SCAN's highest alone. A height over it is from single points at both saddles, as the search left them, with spin tested only at a narrow gap. Relaxed HSE06 takes HSE06's."]}, {"hop": "the vacancy moves", "saddles_on_the_way": 3, "at_the_highest": "a rearrangement on the way", "film's_change": {"furthest_move": "O by 2.07 Å", "move_over_0.5_Å": "6 O, 2 In and 3 Ga", "bonds_broken": "5 In–O and 1 Ga–O", "bonds_made": "4 In–O"}, "saddle": {"its_unstable_mode_moves_most": "O", "moving_O's_metals": "Ga at 1.81 Å (4 O), In at 2.19 Å (6 O)", "atoms_within_3.5_Å_of_the_moving_O_xyz": "O 0.00 0.00 0.00; Ga -1.75 -0.39 -0.25; In 1.77 1.23 0.34; In -0.54 1.80 -1.94; O 2.53 -0.48 -0.94; In 1.90 -1.95 0.43; O -2.34 0.77 -1.52; In -1.36 1.70 1.95; O 0.69 1.85 2.16; O -2.70 0.20 1.29; O -1.11 2.79 0.08; O 1.43 2.49 -1.27; O 2.62 -0.23 1.77; O -2.35 -2.14 -0.13; O 0.59 -3.09 -0.71; O 0.63 0.65 -3.31", "imaginary_wavenumber_cm⁻¹": 94}, "end": {"metals_about_the_emptied_site": "In2Ga"}, "end_over_the_start_eV": {"r²SCAN": 0.79, "HSE06": 0.75, "DD-PBE0": 0.75, "HISS": 0.71, "HSE06, relaxed": 0.68}, "barrier_eV": {"r²SCAN": 1.2, "HSE06": 1.22, "DD-PBE0": 1.23, "HISS": 1.29, "HSE06, relaxed": 1.24}, "barrier's_range_across_methods": {"eV": 0.09, "percent_of_their_mean": 7}, "zero-point_change_eV": -0.01, "other_saddles_that_slow_it": [{"over_r²SCAN's_highest_eV": {"r²SCAN": 0.0, "HSE06": -0.02, "DD-PBE0": -0.02, "HISS": -0.02}, "imaginary_wavenumber_cm⁻¹": 51, "zero-point_change_eV": 0.01, "prefactor_THz": {"100 °C": 2.9, "250 °C": 3.0, "400 °C": 3.1}}, {"over_r²SCAN's_highest_eV": {"r²SCAN": -0.04, "HSE06": -0.03, "DD-PBE0": -0.03, "HISS": 0.01}, "imaginary_wavenumber_cm⁻¹": 88, "zero-point_change_eV": -0.01, "prefactor_THz": {"100 °C": 7.2, "250 °C": 6.9, "400 °C": 6.8}}], "rates": {"100 °C": {"prefactor_THz": 5.1, "log10_of_the_rate_per_second": {"r²SCAN": -3.9, "HSE06": -4.1, "DD-PBE0": -4.2, "HISS": -5.1, "HSE06, relaxed": -4.4}, "range_in_decades": 1.3}, "250 °C": {"prefactor_THz": 5.2, "log10_of_the_rate_per_second": {"r²SCAN": 0.7, "HSE06": 0.5, "DD-PBE0": 0.5, "HISS": -0.2, "HSE06, relaxed": 0.4}, "range_in_decades": 0.9}, "400 °C": {"prefactor_THz": 5.2, "log10_of_the_rate_per_second": {"r²SCAN": 3.3, "HSE06": 3.1, "DD-PBE0": 3.1, "HISS": 2.6, "HSE06, relaxed": 3.0}, "range_in_decades": 0.7}}, "notes": ["Its rates count the other saddles given too, while the barrier and the prefactor beside them are those of r²SCAN's highest alone. A height over it is from single points at both saddles, as the search left them, with spin tested only at a narrow gap. Relaxed HSE06 takes HSE06's."]}, {"hop": "the vacancy moves", "saddles_on_the_way": 1, "film's_change": {"furthest_move": "O by 2.22 Å", "move_over_0.5_Å": "5 O, 1 Ga and 1 In", "bonds_broken": "6 In–O and 3 Ga–O", "bonds_made": "2 In–O and 2 Ga–O"}, "saddle": {"its_unstable_mode_moves_most": "O", "moving_O's_metals": "Ga at 1.89 Å (4 O), Ga at 2.10 Å (5 O), In at 2.36 Å (5 O)", "atoms_within_3.5_Å_of_the_moving_O_xyz": "O 0.00 0.00 0.00; Ga -0.67 -1.75 -0.21; Ga -1.61 1.34 0.18; In 1.35 0.95 -1.69; O -2.39 -0.20 -0.65; O -0.26 2.54 -0.29; Ga -0.18 0.12 2.70; O 0.81 -2.68 0.45; In 1.36 2.23 1.19; O -1.64 1.18 2.07; O 2.67 1.27 -0.23; O -0.95 -1.95 -2.04; O 1.54 0.69 2.61; In -1.55 0.06 -2.74; O -0.51 -1.69 2.92", "imaginary_wavenumber_cm⁻¹": 65}, "end": {"metals_about_the_emptied_site": "In2Ga"}, "end_over_the_start_eV": {"r²SCAN": -0.1, "HSE06": -0.21, "DD-PBE0": -0.22, "HISS": -0.33, "HSE06, relaxed": -0.22}, "barrier_eV": {"r²SCAN": 1.26, "HSE06": 1.33, "DD-PBE0": 1.34, "HISS": 1.52, "HSE06, relaxed": 1.33}, "barrier's_range_across_methods": {"eV": 0.26, "percent_of_their_mean": 19}, "zero-point_change_eV": -0.04, "rates": {"100 °C": {"prefactor_THz": 73.0, "log10_of_the_rate_per_second": {"r²SCAN": -3.1, "HSE06": -4.1, "DD-PBE0": -4.2, "HISS": -6.6, "HSE06, relaxed": -4.1}, "range_in_decades": 3.5}, "250 °C": {"prefactor_THz": 64.0, "log10_of_the_rate_per_second": {"r²SCAN": 1.7, "HSE06": 1.0, "DD-PBE0": 0.9, "HISS": -0.8, "HSE06, relaxed": 1.0}, "range_in_decades": 2.5}, "400 °C": {"prefactor_THz": 60.0, "log10_of_the_rate_per_second": {"r²SCAN": 4.4, "HSE06": 3.8, "DD-PBE0": 3.7, "HISS": 2.4, "HSE06, relaxed": 3.8}, "range_in_decades": 2.0}}}]}, {"charge": "0", "start": {"vacant_O_site_in_the_perfect_film": {"its_metals_(and_how_many_O_each_has)": "Ga at 1.81 Å (4 O), Ga at 1.99 Å (5 O), In at 2.10 Å (6 O)", "Bader_charge_e": -1.3, "electron's_potential_energy_over_the_mean_at_O_eV": -0.08}, "trapped_electrons": {"of_the_highest_filled_level": "Ga with 3 O has 19% (and gains 0.65 e), In with 4 O has 15% (and gains 0.51 e)", "closest_of_those_metals": "Ga–In at 2.71 Å, against 3.31 in the perfect film"}}, "search": "12 relaxations at neighbouring places, 16 NEBs and 21 saddles", "ionising": "It can give electrons to the conduction band. In r²SCAN the lowest such way found has its top 0.50 eV over the start. That is only an upper bound, and has no rate, since the band lies well over its true edge at this k-point. That way is lower than any hop that was found at this charge, so in r²SCAN it would probably ionise first.", "hops": [{"hop": "the vacancy moves", "saddles_on_the_way": 1, "film's_change": {"furthest_move": "O by 3.42 Å", "move_over_0.5_Å": "3 O, 1 In and 1 Ga", "bonds_broken": "6 In–O and 1 Ga–O", "bonds_made": "1 In–O and 2 Ga–O"}, "saddle": {"its_unstable_mode_moves_most": "O", "moving_O's_metals": "In at 2.06 Å (5 O), In at 2.38 Å (6 O), In at 2.64 Å (5 O)", "atoms_within_3.5_Å_of_the_moving_O_xyz": "O 0.00 0.00 0.00; In -0.69 1.89 0.41; In 2.25 -0.49 -0.60; Ga -1.17 -0.62 2.05; In -0.17 0.50 -2.59; O -1.92 -0.29 -1.89; O 1.40 2.42 1.08; O 0.37 -0.48 2.95; O 2.61 -0.54 1.52; O -1.21 -2.99 -0.44; O 1.55 -2.45 -1.52; Ga -2.50 -1.84 -1.05; O -2.41 2.19 -0.86", "imaginary_wavenumber_cm⁻¹": 334}, "end": {"trapped_electrons": {"of_the_highest_filled_level": "In with 3 O has 26% (and gains 0.83 e), In with 5 O has 11% (and gains 0.33 e)", "closest_of_those_metals": "In–In at 2.96 Å, against 3.60 in the perfect film"}, "metals_about_the_emptied_site": "In3"}, "end_over_the_start_eV": {"r²SCAN": -0.3, "HSE06": -0.44, "DD-PBE0": -0.44, "HISS": -0.56, "HSE06, relaxed": -0.34}, "barrier_eV": {"r²SCAN": 2.29, "HSE06": 2.51, "DD-PBE0": 2.61, "HISS": 3.15, "HSE06, relaxed": 2.58}, "barrier's_range_across_methods": {"eV": 0.86, "percent_of_their_mean": 33}, "zero-point_change_eV": -0.06, "rates": {"100 °C": {"prefactor_THz": 190.0, "log10_of_the_rate_per_second": {"DD-PBE0": -21.0}}, "250 °C": {"prefactor_THz": 160.0, "log10_of_the_rate_per_second": {"DD-PBE0": -11.0}}, "400 °C": {"prefactor_THz": 150.0, "log10_of_the_rate_per_second": {"DD-PBE0": -5.4}}}, "notes": ["At the saddle, in r²SCAN, HSE06, HISS and relaxed HSE06, the highest filled level lies over the conduction edge or within 0.3 eV of it, so in a larger cell the band may take its electrons."]}]}], "note_on_the_runs": "A run of rough relaxations has up to four, with the time of all and the steps of the longest.", "run_times": ["rough r²SCAN relaxations of a search, in our DFT code, 6 runs (179 atoms): 267 to 629 s each on 8 vCPUs (AMD EPYC).", "rough r²SCAN bands, with their saddles and descents, in our DFT code, 51 runs (179 atoms): 122 to 4,845 s each on 8 vCPUs (AMD EPYC, Intel Xeon).", "rough r²SCAN relaxations of a search, in our DFT code, 3 runs (179 atoms): 657 to 864 s each on 4 vCPUs (AMD EPYC).", "rough r²SCAN bands, with their saddles and descents, in our DFT code, 2 runs (179 atoms): 1,207 to 2,466 s each on 4 vCPUs (AMD EPYC, Intel Xeon).", "r²SCAN saddle search and single point, in our DFT code, 6 runs (179 atoms): 279 to 1,489 s each on 8 vCPUs (AMD EPYC, Intel Xeon).", "single points in HSE06, DD-PBE0, HISS, with the search for lower states, in our DFT code, 8 runs (179 atoms): 43 to 105 s each on one H100.", "HSE06 saddle search and single point, in our DFT code, 4 runs (179 atoms): 32 to 85 s each on one H100.", "r²SCAN relaxation and single point, in our DFT code, 4 runs (179 atoms): 195 to 438 s each on 8 vCPUs (AMD EPYC, Intel Xeon).", "HSE06 relaxation and single point, in our DFT code, 4 runs (179 atoms): 26 to 35 s each on one H100.", "the whole cell's rough r²SCAN force constants, by finite differences, in our DFT code, 9 runs (179 atoms): 212 to 363 s each on one H100.", "single point with r²SCAN, then the RPA, in our DFT code, 3 runs (179 atoms): 350 to 362 s each on one H100.", "single points in r²SCAN, HSE06, DD-PBE0, HISS, with the search for lower states, in our DFT code, 6 runs (179 atoms): 41 to 128 s each on one H100."]}